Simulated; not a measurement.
{"formula": "Cs3ReF8", "space_group": "P6_3mc", "property": "effective masses", "method": {"name": "r²SCAN without spin–orbit coupling or phonons, as the bare bands' conductivity masses, averaged over each edge's carriers at 300 K", "program": "The DFT code and BoltzTraP2 26.3.1"}, "notes": ["A carrier's mass is the harmonic mean over directions.", "The distance to the next band is the least at one k-point, among the states within 0.1 eV of the edge.", "A density-of-states mass is that of one band with both spins which would hold as many carriers.", "Spin–orbit coupling on its heavy atoms can change the masses markedly.", "The moments are held in their order, which a real crystal may have lost at 300 K. Another order, even of nearly the same energy, can halve or double a heavy mass.", "Values are capped at 50 mₑ. A heavier mass is only rough, and the interpolation's noise can make it far too light.", "The remaining notes are on the crystal's structure and ground state.", "With spin–orbit coupling a gap in r²SCAN is usually too narrow, so it needn't be nearer the real one than the gap without.", "The magnetic orders were compared without spin–orbit coupling, which is strong on Re, and can change which is lowest.", "r²SCAN can choose the wrong magnetic order, or give one to a crystal that really has none."], "caution": "Some of these results are doubtful; see the notes after them.", "structure": {"cell": {"a": 8.937, "c": 6.953}, "sites": [["Cs", "6c", 0.1584, 0.8416, 0], ["Re", "2b", "1/3", "2/3", 0.4933], ["F", "2a", 0, 0, 0.2539], ["F", "2b", "1/3", "2/3", 0.773], ["F", "6c", 0.2115, 0.7885, 0.5724], ["F", "6c", 0.4301, 0.5699, 0.3167]], "relaxed_in": "r²SCAN", "starting_structure": "a guess, made by putting other elements into another crystal's structure, and relaxing or resizing it with learned potentials"}, "values": {"electron_mass_mₑ": "over 50", "electron_masses_by_direction_mₑ": {"in the ab plane": "over 50", "along c": "over 50"}, "electron_density_of_states_mass_mₑ": 28, "effective_density_of_conduction_states_at_300_K_per_cm3": 3.7e+21, "conduction_bottom_at": "A", "distance_to_the_next_conduction_band_of_its_spin_eV": 0.0, "distance_to_the_conduction_bottom_of_the_other_spin_eV": 0.33, "hole_mass_mₑ": "over 50", "hole_masses_by_direction_mₑ": {"in the ab plane": "over 50", "along c": "over 50"}, "hole_density_of_states_mass_mₑ": 19, "effective_density_of_valence_states_at_300_K_per_cm3": 2.1e+21, "valence_top_at": "K", "distance_to_the_next_valence_band_of_its_spin_eV": 0.0, "distance_to_the_valence_top_of_the_other_spin_eV": 1.31}, "ground_state": {"method": "r²SCAN", "program": "dft", "energy_above_hull_meV_per_atom": 0, "magnetic_order": "ferromagnetic", "kind_of_order_is_decided_in_this_method": false}, "notes_on_the_results": {"notes": ["Electrons, whose edge lies at A: 120 mₑ in the ab plane and 110 along c, with a harmonic mean of 120. Their density-of-states mass, that of one band with both spins which would hold as many carriers as all their valleys do, is 27.7 mₑ. Four bands of one spin meet at the edge, to within 5 meV. The other spin's edge lies about 0.33 eV higher.", "Holes, whose edge lies at K: 57 mₑ in the ab plane and 81 along c, with a harmonic mean of 63. Their density-of-states mass, that of one band with both spins which would hold as many carriers as all their valleys do, is 18.9 mₑ. At the edge's own wavevector, the next band of its spin lies 0.02 eV lower. Among the states within 0.1 eV of the edge, that vertical distance falls to zero. The other spin's edge lies about 1.31 eV lower.", "The remaining notes are on the crystal's structure and ground state.", "The magnetic order is undecided, since the lowest states are too close to rank with confidence.", "Without a U, the gap in r²SCAN of a compound with moments on an open d shell can be several times too narrow."], "on_the_method": {"known_error": "We have no test on magnets or on bands as narrow as its electrons' and holes', whose masses depend strongly on the functional, and whose real carriers often hop as small polarons."}}, "run_times": {"this_property": ["r²SCAN single point with band energies, 5 runs (24 atoms, 150 k-points, spin-polarised): from 11 s (bands at 1 k-point) to 5.0 min (bands at 320 k-points) on 16 vCPUs, summing to 9.8 min.", "BoltzTraP2, band interpolation and Boltzmann transport (24 atoms, 10 bands, 20 irreducible k-points): 3 s on 4 vCPUs (Intel Xeon).", "Together these used 2.6 vCPU-hours."]}}